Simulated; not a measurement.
{"formula": "NaLa(NH2)4", "space_group": "Cc", "property": "effective masses", "method": {"name": "r²SCAN without spin–orbit coupling or phonons, as the bare bands' conductivity masses, averaged over each edge's carriers at 300 K", "program": "The DFT code and BoltzTraP2 26.3.1", "known_error": "We have no test on bands as narrow as its holes', whose masses depend strongly on the functional, and whose real carriers often hop as small polarons, while in our tests the electrons' masses of 12 semiconductors were 8% off HSE06's."}, "notes": ["A carrier's mass is the harmonic mean over directions.", "The distance to the next band is the least at one k-point, among the states within 0.1 eV of the edge.", "Coordinates of k are in the reciprocal axes of the conventional cell.", "The remaining notes are on the crystal's structure and ground state.", "The gap in r²SCAN is typically 20 to 30% too narrow, by our tests."], "values": {"electron_mass_mₑ": 0.5, "electron_masses_by_direction_mₑ": {"along b": 0.47, "across that direction": 0.51}, "electron_density_of_states_mass_mₑ": 0.49, "effective_density_of_conduction_states_at_300_K_per_cm3": 8.5e+18, "conduction_bottom_at": "Γ", "distance_to_the_next_conduction_band_eV": 1.18, "hole_mass_mₑ": 6.5, "hole_masses_by_direction_mₑ": {"along b": 5.2, "at 10° from [10−1]": 6.0, "along [101]": 9.9}, "hole_density_of_states_mass_mₑ": 7.8, "effective_density_of_valence_states_at_300_K_per_cm3": 5.5e+20, "valence_top_at": "near k = (0.28, 0, 0.09)", "distance_to_the_next_valence_band_eV": 0.0}, "structure": {"cell": {"a": 7.217, "b": 15.519, "c": 6.303, "beta": 123.68}, "sites": [["Na", "4a", 0, 0.0598, 0], ["La", "4a", 0.0027, 0.1744, 0.4949], ["N", "4a", 0.2343, 0.0584, 0.4951], ["N", "4a", 0.2684, 0.3046, 0.5151], ["N", "4a", 0.2541, 0.4303, 0.0162], ["N", "4a", 0.2615, 0.1928, -0.0238], ["H", "4a", 0.1426, 0.3428, 0.3803], ["H", "4a", 0.1722, 0.4668, 0.8538], ["H", "4a", 0.1286, 0.4139, 0.0379], ["H", "4a", 0.1872, 0.2181, 0.0606], ["H", "4a", 0.3225, 0.2721, 0.4185], ["H", "4a", 0.3001, 0.0173, 0.4273], ["H", "4a", 0.3657, 0.067, 0.6799], ["H", "4a", 0.3802, 0.152, 0.1103]], "relaxed_in": "r²SCAN", "starting_structure": "a guess, made by putting other elements into another crystal's structure, and relaxing or resizing it with learned potentials"}, "ground_state": {"method": "r²SCAN", "program": "dft", "energy_above_hull_meV_per_atom": 0, "magnetic_order": "none"}, "run_times": {"this_property": ["r²SCAN single point with band energies, 5 runs (28 atoms, 40 k-points): from 17 s (bands at 156 k-points) to 69 s (bands at 320 k-points) on 16 vCPUs, summing to 2.4 min.", "r²SCAN single point with band energies (28 atoms, 40 k-points, bands at 1 k-point): 20 s on 4 vCPUs (Intel Xeon).", "BoltzTraP2, band interpolation and Boltzmann transport (28 atoms, 5 bands, 469 irreducible k-points): 8 s on 4 vCPUs (AMD EPYC).", "Together these used 41 vCPU-minutes."]}}